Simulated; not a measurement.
{"subject": "Segregation of Ta to the Σ3 (112)[1-10] symmetric tilt boundary of Cu (fcc)", "series": ["Guests at the Σ3 (112)[1-10] symmetric tilt boundary of Cu (fcc), in which the guest changes", "Ta at the grain boundaries of Cu (fcc), in which the boundary changes", "Ta at the Σ3 (112)[1-10] symmetric tilt boundary of fcc metals, in which the host changes"], "method": "Plane-wave PAW r²SCAN, at a cutoff of 450 eV, with no spin–orbit coupling, zero-point energy or entropy. The periodic cell has 232 sites and one guest for every 0.63 nm² of the boundary, 8.0 Å from its images. Its size is fixed, and its second boundary, whose atoms are held, is 21.3 Å away. The learned potential PET-MAD proposed forms at the boundary from 25 starts. r²SCAN relaxed 7 of those forms, mostly the likeliest to be lowest. The perfect crystal, in a cell of 108 sites, was searched likewise. The starts had the guest both on sites and in holes, and an atom that it replaces goes to the perfect crystal. A guest beside a vacancy wasn't tried, and a large one may lie lower there. Relaxations ran to 0.015 eV/Å, looser than the program's default, on 6 k-points with a Gaussian smearing of 0.25 eV. Each energy is a single point on 21 k-points, at a smearing of 0.15 eV, with a search for lower electronic states, extrapolated to no smearing. In those the program solves a few k-points and interpolates to the rest, which isn't its default, and the search's trials take a coarser mesh. The other cells' meshes are about as dense. The other methods are such single points on r²SCAN's lowest structures, scaled to their own volume of Cu: PBEsol (360 eV, lengths × 0.9964) and RPBE (360 eV, lengths × 1.0269). Neighbours are an element's atoms up to 1.25 times as far as its nearest. A segregation energy is a form's energy less that of the guest's lowest form in the perfect crystal, so a negative one means that the boundary binds it. Whether the guest would dissolve or precipitate isn't tested.", "known_errors": "In our tests on 14 cases in metals, twice the area moved the lowest segregation energy by 0.04 eV on average (6% of the mean size, and at most 0.20 eV), and the change in the work of separation by 0.05 eV on average (5% of the mean size, and at most 0.39 eV). Harder searches on other potentials found a form over 0.05 eV lower, in the bulk or at the boundary, in none of 40 random cases, and on the faces in 1 of 40.", "lab_check": "This sort missed its lab check, of segregation energies in metals. Differences between guests' enthalpies in one metal were off by 0.43 eV, or 139% of their measured size. The median of three of our higher-energy boundaries stood for a polycrystal. Ours is the lowest site's energy at 0 K, while a measurement is made hot, and averages over many sites.", "clean_boundary": {"method": "r²SCAN", "crystal": "fcc", "sigma": 3, "disorientation_deg": 60.0, "energy_J_m2": 0.657, "excess_volume_A": 0.1, "work_of_separation_J_m2": 2.94, "roomiest_hole_radius_A": 1.91, "roomiest_hole_radius_in_the_bulk_A": 1.79, "repeat_in_coincidence_cells": 1, "found_by": "A search of 1,000 trials on interatomic potentials, ranked by the learned PET-MAD, varied the grains' slide, the boundary's number of atoms and its repeat, at the crystal's composition. r²SCAN relaxed the lowest candidates, and this is the lowest of those that ended soundly, or the simplest that ties with it."}, "in_the_perfect_crystal": [{"form": "in place of Cu", "r²SCAN": {"site_without_the_guest": {"neighbours": "12 Cu at a mean 2.53 Å", "Voronoi_volume_A3": 11.4}, "guest_to_neighbours_A": {"Cu": [2.59, 2.59, 2.59, 2.59, 2.59, 2.59, 2.59, 2.59, 2.59, 2.59, 2.59, 2.59]}, "guest_Voronoi_volume_A3": 12.3, "largest_move_of_the_host_A": 0.06, "guest_Bader_charge_e": 1.18}}], "at_the_boundary": [{"form": "in place of Cu, 1.6 Å from the plane (the roomiest site)", "such_places_per_nm2": 6.39, "r²SCAN": {"site_without_the_guest": {"neighbours": "13 Cu at a mean 2.60 Å", "Voronoi_volume_A3": 12.1}, "guest_to_neighbours_A": {"Cu": [2.57, 2.57, 2.58, 2.58, 2.63, 2.63, 2.66, 2.66, 2.68, 2.69, 2.69, 2.76, 2.76]}, "guest_Voronoi_volume_A3": 12.8, "largest_move_of_the_host_A": 0.15, "guest_Bader_charge_e": 1.2, "segregation_energy_eV": -0.29}}, {"form": "in place of Cu, 0.9 Å from the plane", "such_places_per_nm2": 6.39, "r²SCAN": {"site_without_the_guest": {"neighbours": "12 Cu at a mean 2.58 Å", "Voronoi_volume_A3": 12.0}, "guest_to_neighbours_A": {"Cu": [2.54, 2.58, 2.58, 2.58, 2.59, 2.62, 2.62, 2.65, 2.82, 2.83, 2.89, 2.89, 2.96]}, "guest_Voronoi_volume_A3": 13.5, "largest_move_of_the_host_A": 0.37, "guest_Bader_charge_e": 1.24, "segregation_energy_eV": -0.28}}, {"form": "in place of Cu, 3.2 Å from the plane", "such_places_per_nm2": 6.39, "r²SCAN": {"site_without_the_guest": {"neighbours": "13 Cu at a mean 2.61 Å", "Voronoi_volume_A3": 12.0}, "guest_to_neighbours_A": {"Cu": [2.54, 2.55, 2.56, 2.58, 2.58, 2.62, 2.62, 2.73, 2.74, 2.76, 2.76, 2.81, 2.85]}, "guest_Voronoi_volume_A3": 13.0, "largest_move_of_the_host_A": 0.14, "guest_Bader_charge_e": 1.22, "segregation_energy_eV": -0.23}}, {"form": "in place of Cu, on the plane", "such_places_per_nm2": 6.39, "r²SCAN": {"site_without_the_guest": {"neighbours": "11 Cu at a mean 2.51 Å", "Voronoi_volume_A3": 11.7}, "guest_to_neighbours_A": {"Cu": [2.51, 2.58, 2.59, 2.59, 2.59, 2.59, 2.6, 2.6, 2.61, 2.63, 2.63]}, "guest_Voronoi_volume_A3": 12.9, "largest_move_of_the_host_A": 0.2, "guest_Bader_charge_e": 1.2, "segregation_energy_eV": -0.03}}, {"form": "in place of Cu, 2.5 Å from the plane", "such_places_per_nm2": 6.39, "r²SCAN": {"site_without_the_guest": {"neighbours": "11 Cu at a mean 2.51 Å", "Voronoi_volume_A3": 11.7}, "guest_to_neighbours_A": {"Cu": [2.49, 2.54, 2.56, 2.59, 2.59, 2.61, 2.61, 2.62, 2.62, 2.62, 2.63]}, "guest_Voronoi_volume_A3": 12.9, "largest_move_of_the_host_A": 0.2, "guest_Bader_charge_e": 1.2, "segregation_energy_eV": 0.01}}, {"form": "in place of Cu, 3.2 Å from the plane", "such_places_per_nm2": 6.39, "r²SCAN": {"site_without_the_guest": {"neighbours": "12 Cu at a mean 2.52 Å", "Voronoi_volume_A3": 11.3}, "guest_to_neighbours_A": {"Cu": [2.55, 2.55, 2.57, 2.57, 2.58, 2.58, 2.59, 2.59, 2.59, 2.61, 2.61, 2.68]}, "guest_Voronoi_volume_A3": 12.3, "largest_move_of_the_host_A": 0.23, "guest_Bader_charge_e": 1.17, "segregation_energy_eV": 0.08}}, {"form": "in place of Cu, 0.9 Å from the plane (the tightest site)", "such_places_per_nm2": 6.39, "r²SCAN": {"site_without_the_guest": {"neighbours": "12 Cu at a mean 2.51 Å", "Voronoi_volume_A3": 11.0}, "guest_off_that_site_A": 0.34, "guest_to_neighbours_A": {"Cu": [2.53, 2.54, 2.55, 2.55, 2.57, 2.57, 2.58, 2.58, 2.58, 2.59, 2.59, 2.69]}, "guest_Voronoi_volume_A3": 12.1, "largest_move_of_the_host_A": 0.42, "guest_Bader_charge_e": 1.18, "segregation_energy_eV": 0.38}}], "lowest_form": {"segregation_energy_eV": {"r²SCAN": -0.29, "PBEsol": -0.31, "RPBE": -0.23}, "agreement": "The methods agree on the sign. In r²SCAN, PBEsol and RPBE the boundary binds the guest. They span 0.08 eV, or 26% of the largest."}, "cohesion": {"method": "The cell is parted at the weakest cut that was found for the clean boundary (others may be as weak) by 13 Å of vacuum, with a dipole correction, and relaxed. The change in the work of separation is the guest's energy on the faces less that in its lowest form at the boundary (Rice and Wang's measure), so a positive one strengthens it and a negative one embrittles it. This is ideal brittle parting, with no plasticity, and it matters only as far as the guest gathers there. r²SCAN relaxed 4 of the potential's forms on the faces.", "lab_check": "This sort passed its lab check, of the sign of a guest's effect on cohesion in metals. Most of those measurements are loose, and the size of the change is unchecked.", "with_the_guest_in_its_lowest_form_on_or_just_under_either_face": {"form": "in place of Cu, 1.9 Å beneath the outermost plane of a face", "r²SCAN": {"site_without_the_guest": {"neighbours": "12 Cu at a mean 2.52 Å", "Voronoi_volume_A3": 11.2}, "guest_to_neighbours_A": {"Cu": [2.51, 2.51, 2.57, 2.57, 2.57, 2.61, 2.61, 2.61, 2.61, 2.61, 2.64, 2.65]}, "guest_Voronoi_volume_A3": 12.2, "largest_move_of_the_host_A": 0.24, "guest_Bader_charge_e": 1.2, "change_in_work_function_eV": -0.14, "segregation_energy_eV": -0.14}, "change_in_work_of_separation_eV_per_guest": {"r²SCAN": 0.16, "PBEsol": 0.17, "RPBE": 0.11}, "at_this_coverage": {"r²SCAN": {"J_m2": 0.04, "percent_of_the_clean_work": 1.4}}, "agreement": "The methods agree on the sign. In r²SCAN, PBEsol and RPBE it raises the work of separation of the boundary. They span 0.06 eV, or 35% of the largest."}, "with_the_guest_left_where_that_cut_finds_it": {"form": "in place of Cu, 0.5 Å beneath the outermost plane of a face, though open to the vacuum", "r²SCAN": {"site_without_the_guest": {"neighbours": "9 Cu at a mean 2.51 Å"}, "guest_to_neighbours_A": {"Cu": [2.55, 2.55, 2.56, 2.56, 2.57, 2.57, 2.6, 2.6, 2.62]}, "largest_move_of_the_host_A": 0.13, "guest_Bader_charge_e": 1.07, "change_in_work_function_eV": 0.01, "segregation_energy_eV": 0.43}, "change_in_work_of_separation_eV_per_guest": {"r²SCAN": 0.72, "PBEsol": 0.74, "RPBE": 0.82}, "at_this_coverage": {"r²SCAN": {"J_m2": 0.18, "percent_of_the_clean_work": 6.3}}, "agreement": "The methods agree on the sign. In r²SCAN, PBEsol and RPBE it raises the work of this parting, which isn't the easiest. They span 0.10 eV, or 12% of the largest."}}, "structure": {"about": "The lowest form at the boundary, relaxed in r²SCAN, in Å, from the guest outwards. The boundary is normal to z.", "cell": [[5.057, 6.193, 0.0], [-5.057, 6.193, 0.0], [0.0, 0.0, 42.538]], "atoms": "Ta 0.00 0.00 0.00; Cu 1.32 -2.16 0.45; Cu -1.32 -2.16 0.45; Cu 2.58 0.05 -0.02; Cu -2.58 0.05 -0.01; Cu 1.30 1.79 1.42; Cu -1.30 1.79 1.42; Cu 1.29 2.10 -1.00; Cu -1.30 2.10 -0.99; Cu 0.00 -2.07 -1.71; Cu -1.27 0.03 -2.38; Cu 1.27 0.03 -2.38; Cu 1.27 -0.47 2.41; Cu -1.28 -0.46 2.40; Cu 0.00 -2.57 2.49; Cu 2.52 -2.01 -1.70; Cu -2.52 -2.01 -1.70; Cu 0.00 2.09 -3.15; Cu 0.00 1.34 3.57; Cu 1.25 4.12 0.45; Cu -1.25 4.12 0.45; Cu 2.52 -2.57 2.52; Cu -2.53 -2.56 2.52; Cu 0.00 3.62 2.50; Cu 1.25 -4.14 -1.00; Cu -1.25 -4.14 -1.00; Cu 3.80 0.02 -2.35; Cu -3.80 0.02 -2.35; Cu 0.00 4.16 -1.69; Cu 3.80 -0.48 2.44; Cu -3.81 -0.48 2.44; Cu -1.26 -2.04 -3.88; Cu 1.26 -2.04 -3.88; Cu 2.54 2.09 -3.16; Cu -2.54 2.09 -3.16; Cu 0.00 0.01 -4.58; Cu 2.53 1.34 3.59; Cu -2.54 1.34 3.59; Cu 1.25 -4.46 1.43; Cu -1.25 -4.46 1.43; Cu -0.01 -0.83 4.78; Cu 0.00 -4.13 -3.18; Cu -2.54 0.02 -4.58; Cu 2.54 0.02 -4.58; Cu 2.52 -0.83 4.80; Cu -2.53 -0.83 4.79; Cu 1.26 -2.92 4.54; Cu -1.27 -2.92 4.54; Cu 1.26 3.27 4.53; Cu -1.27 3.27 4.53; Cu 1.27 4.15 -3.86; Cu -1.27 4.15 -3.86; Cu -1.26 2.07 -5.33; Cu 1.26 2.07 -5.33; Cu 1.26 1.12 5.77; Cu -1.27 1.12 5.77; Cu 0.00 -4.85 3.59; Cu 0.00 -6.15 -0.03; Cu 0.00 -2.06 -6.06; Cu -1.26 -4.12 -5.35; Cu 1.26 -4.12 -5.35; Cu -2.53 -2.06 -6.05; Cu 2.53 -2.06 -6.05; Cu -1.26 0.00 -6.77; Cu 1.27 0.00 -6.77; Cu 3.79 1.12 5.78; Cu -3.80 1.12 5.78; Cu -0.01 5.36 4.80; Cu 0.00 -3.03 6.61; Cu 1.26 -0.96 7.11; Cu -1.27 -0.96 7.11; Cu 0.00 3.18 6.60; Cu 0.00 4.13 -6.05; Cu 2.53 -3.02 6.61; Cu -2.53 -3.02 6.61; Cu 0.00 -6.19 -4.58; Cu -3.80 0.00 -6.78; Cu 3.80 0.00 -6.78; Cu 0.00 2.06 -7.53; Cu 0.00 1.08 7.96; Cu 3.79 -0.96 7.12; Cu -3.80 -0.96 7.12; Cu -2.52 2.06 -7.53; Cu 2.53 2.06 -7.53; Cu 2.52 1.07 7.96; Cu -2.53 1.07 7.96; Cu -1.26 -2.07 -8.24; Cu 1.27 -2.07 -8.24; Cu 0.00 -4.13 -7.53; Cu 0.01 -0.01 -8.97; Cu -1.26 4.13 -8.23; Cu 1.27 4.12 -8.23; Cu -2.52 -0.01 -8.96; Cu 2.53 -0.01 -8.96; Cu 1.26 -3.05 8.73; Cu -1.27 -3.05 8.73; Cu 1.26 3.15 8.72; Cu -1.26 3.15 8.72; Cu 0.00 -0.98 9.36; Cu 0.00 -5.12 7.96; Cu -2.53 -0.99 9.36; Cu 2.53 -0.99 9.36; Cu -1.26 2.05 -9.72; Cu 1.27 2.05 -9.72; Cu 1.26 1.07 10.15; Cu -1.26 1.07 10.15; Cu -5.05 -0.01 -8.97; Cu 0.01 -2.08 -10.42; Cu -1.26 -4.14 -9.72; Cu 1.27 -4.14 -9.72; Cu 0.00 5.21 9.37; Cu 3.79 1.07 10.15; Cu -3.79 1.07 10.15; Cu -2.52 -2.08 -10.41; Cu 2.54 -2.08 -10.41; Cu 0.01 4.11 -10.41; Cu -1.26 -0.02 -11.15; Cu 1.27 -0.02 -11.15; Cu 0.00 -3.06 10.89; Cu 0.00 3.14 10.89; Cu -2.53 -3.06 10.88; Cu 2.53 -3.06 10.88; Cu -1.26 -0.99 11.57; Cu 1.27 -0.99 11.57; Cu -3.78 -0.02 -11.15; Cu 3.80 -0.02 -11.15; Cu 0.01 2.04 -11.93; Cu -3.79 -0.99 11.58; Cu 3.79 -0.99 11.58; Cu -2.52 2.04 -11.93; Cu 2.54 2.04 -11.93; Cu 0.00 1.06 12.33; Cu -2.53 1.07 12.33; Cu 2.53 1.07 12.33; Cu 0.01 -4.16 -11.93; Cu -1.26 -2.10 -12.57; Cu 1.27 -2.10 -12.57; Cu -1.25 4.10 -12.57; Cu 1.27 4.10 -12.57; Cu 0.01 -0.03 -13.33; Cu 0.00 -5.13 12.33; Cu -1.26 -3.06 13.06; Cu 1.27 -3.06 13.06; Cu -1.26 3.13 13.06; Cu 1.27 3.13 13.06; Cu -2.52 -0.03 -13.34; Cu 2.54 -0.03 -13.34; Cu 0.01 -1.00 13.77; Cu -2.52 -1.00 13.77; Cu 2.53 -1.00 13.77; Cu -1.25 2.01 -14.18; Cu 1.28 2.01 -14.18; Cu -1.26 1.06 14.53; Cu 1.27 1.06 14.53; Cu 0.01 6.17 -13.33; Cu 0.00 5.19 13.77; Cu -1.25 -4.19 -14.18; Cu 1.27 -4.19 -14.18; Cu 0.01 -2.12 -14.70; Cu -3.79 1.06 14.52; Cu 3.80 1.06 14.52; Cu -2.52 -2.12 -14.70; Cu 2.54 -2.12 -14.70; Cu 0.01 4.07 -14.70; Cu 0.01 -3.07 15.24; Cu 0.01 3.12 15.24; Cu -1.25 -0.08 -15.52; Cu 1.28 -0.08 -15.52; Cu -2.52 -3.07 15.24; Cu 2.54 -3.07 15.24; Cu -3.78 -0.08 -15.52; Cu 3.81 -0.08 -15.52; Cu -1.26 -1.00 15.95; Cu 1.27 -1.00 15.95; Cu -3.79 -1.00 15.95; Cu 3.80 -1.00 15.95; Cu 0.01 1.88 -16.50; Cu 0.01 1.06 16.73; Cu -2.51 1.88 -16.49; Cu 2.54 1.88 -16.49; Cu -2.52 1.06 16.73; Cu 2.54 1.06 16.73; Cu -1.25 -2.23 -16.77; Cu 1.28 -2.23 -16.77; Cu 0.01 -4.31 -16.50; Cu -1.25 3.97 -16.77; Cu 1.28 3.97 -16.77; Cu 0.01 -5.14 16.73; Cu 0.01 -0.29 -17.71; Cu -1.26 -3.08 17.42; Cu 1.27 -3.08 17.42; Cu -1.26 3.12 17.42; Cu 1.27 3.12 17.42; Cu -2.52 -0.29 -17.70; Cu 2.54 -0.29 -17.70; Cu 0.01 -1.01 18.13; Cu -2.52 -1.01 18.13; Cu 2.54 -1.01 18.13; Cu 0.01 5.91 -17.70; Cu 0.01 5.19 18.13; Cu -1.25 1.53 -18.85; Cu 1.28 1.53 -18.85; Cu 0.01 -2.56 -18.80; Cu -1.25 1.05 18.95; Cu 1.27 1.05 18.95; Cu -2.52 -2.56 -18.80; Cu 2.54 -2.56 -18.80; Cu 0.01 3.64 -18.80; Cu -3.78 1.53 -18.85; Cu 3.80 1.53 -18.85; Cu -3.78 1.05 18.95; Cu 3.80 1.05 18.95; Cu 0.01 -3.09 19.58; Cu 0.01 3.10 19.58; Cu -1.25 -0.69 -19.86; Cu 1.28 -0.69 -19.86; Cu -2.52 -3.09 19.58; Cu -2.52 3.10 19.58; Cu -3.78 -0.69 -19.86; Cu 3.80 -0.69 -19.86; Cu -1.25 -1.01 20.29; Cu 1.28 -1.01 20.29; Cu -3.78 -1.01 20.29; Cu 3.80 -1.01 20.29; Cu -1.25 -3.05 -20.84; Cu 1.28 -3.05 -20.84; Cu -1.25 3.14 -20.84; Cu 1.28 3.14 -20.84; Cu 0.01 1.01 21.26; Cu -2.52 1.01 21.26; Cu 2.54 1.01 21.26; Cu 0.01 -5.18 21.26"}, "run_times": ["relaxations with the learned potential PET-MAD, which propose the guest's sites, 3 runs (108 to 232 atoms): 130 to 445 s each on 16 vCPUs (AMD EPYC, Intel Xeon).", "r²SCAN relaxation, 4 runs (108 to 109 atoms): 95 to 391 s each on 8 vCPUs (AMD EPYC).", "r²SCAN single point, with a search for lower electronic states, in the DFT code, 2 runs (108 atoms): 354 to 634 s each on 16 vCPUs (AMD EPYC).", "PBEsol stresses of the perfect crystal, for its lattice, in the DFT code (1 atoms): 4 s on 16 vCPUs (AMD EPYC).", "PBEsol single point, with a search for lower electronic states, in the DFT code, 2 runs (108 atoms): 319 to 618 s each on 8 vCPUs (AMD EPYC).", "RPBE stresses of the perfect crystal, for its lattice, in the DFT code (1 atoms): 5 s on 16 vCPUs (AMD EPYC).", "RPBE single point, with a search for lower electronic states, in the DFT code, 2 runs (108 atoms): 466 to 627 s each on 8 vCPUs (AMD EPYC).", "r²SCAN relaxation, 2 runs (232 atoms): 412 to 686 s each on 16 vCPUs (AMD EPYC, Intel Xeon).", "r²SCAN relaxation, 7 runs (232 atoms): 345 to 1,378 s each on 32 vCPUs (AMD EPYC, AMD EPYC 9755, Intel Xeon).", "r²SCAN single point, with a search for lower electronic states, in the DFT code, 2 runs (232 atoms): 106 to 165 s each on one H200.", "r²SCAN single point, with a search for lower electronic states, in the DFT code, 10 runs (232 atoms): 65 to 104 s each on one H100.", "PBEsol single point, with a search for lower electronic states, in the DFT code, 4 runs (232 atoms): 50 to 60 s each on one H100.", "PBEsol single point, with a search for lower electronic states, in the DFT code (232 atoms): 39 s on one H200.", "RPBE single point, with a search for lower electronic states, in the DFT code, 3 runs (232 atoms): 50 to 68 s each on one H100.", "RPBE single point, with a search for lower electronic states, in the DFT code, 2 runs (232 atoms): 42 to 58 s each on one H200.", "r²SCAN relaxation (232 atoms): 22 s on one H200.", "r²SCAN relaxation, 5 runs (232 atoms): 27 to 55 s each on one H100."]}